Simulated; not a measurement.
{"series": "Pairs of an interstitial H with a defect on a site of B in zinc-blende BAs, at the charge 0", "what_changes": "the partner", "about": "These values are gathered from the members' own records, and the series may have further members that aren't given here. A pair of members is compared in the methods that have both. The methods disagree on it if two put it in opposite orders, each by more than any stated margin, and it's otherwise too close to tell if one is within that margin. Signs are counted likewise. A percentage is null where the mean size is within the margin. Agreement between methods doesn't show that they're right.", "quantities": [{"quantity": "the relaxation volume, in Å³", "methods_and_checks": ["Plane-wave PAW DFT, from supercells' stresses, with each method on its own lattice. Against measurements, and as a share of their mean size, HSE06 missed the volumes of 12 dopants in Si, Ge, GaAs and diamond by 20% on average, the pressure shifts of 16 levels in Si, Ge, GaAs and InP by 19%, and the traceless dipoles of 6 defects in Si and diamond by 26%, with every clear sign right. Most of those levels' shifts are largely the band's own. No other host was checked, and so no oxide or nitride."], "members": [{"member": "As on a site of B", "HSE06": 19.8, "DD-r²SCAN": 20.3, "r²SCAN": 20.5}, {"member": "Be on a site of B", "HSE06": 9.4, "DD-r²SCAN": 9.6, "r²SCAN": 9.5}, {"member": "Si on a site of B", "HSE06": 15.8, "DD-r²SCAN": 16.1, "r²SCAN": 16.2}, {"member": "a vacancy of B", "HSE06": 3.4, "DD-r²SCAN": 3.5, "r²SCAN": 3.5, "HSEsol": 2.9}], "agreement": {"margin": 0.7, "all methods": {"on_each_member's_sign": {"agree": 4, "disagree": 0}, "on_each_pair's_order": {"agree": 6, "disagree": 0}}, "DD-r²SCAN against HSE06": {"on_each_member's_sign": {"agree": 4, "disagree": 0}, "on_each_pair's_order": {"agree": 6, "disagree": 0}, "mean_difference": 0.275, "mean_absolute_difference_as_percent_of_the_mean_size": 2.3, "mean_absolute_difference_in_changes_between_members_as_percent_of_their_mean_size": 2.3}, "r²SCAN against HSE06": {"on_each_member's_sign": {"agree": 4, "disagree": 0}, "on_each_pair's_order": {"agree": 6, "disagree": 0}, "mean_difference": 0.325, "mean_absolute_difference_as_percent_of_the_mean_size": 2.7, "mean_absolute_difference_in_changes_between_members_as_percent_of_their_mean_size": 3.8}}}]}